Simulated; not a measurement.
{"formula": "V3Ru4Ge", "space_group": "R-3m", "property": "magnetocrystalline anisotropy and orbital moments", "method": {"name": "r²SCAN with spin–orbit coupling, in the projected form, by second variation, summed by tetrahedra", "program": "dft", "known_error": "On 20 ferromagnetic metals in our tests, given their measured structures and orders, it had the measured easy direction for 16 and the anisotropy constant within a factor of two for 10, but another order can reverse its sign. r²SCAN has no unique form for spins that can tilt. On 60 random magnets with small cells, in the DFT code but with smearing, older PAW data and coarser k-meshes, the spin–orbit part in its multicollinear form, which we trust less, differed from the projected form's by a median of 21%, and had the other sign for 6. In the projected form, second variation came within 10% of self-consistent runs for 56 of the 58 of those that had both."}, "notes": ["The anisotropy field is 2K/M, the magnetic hardness is √(K/μ₀M²), and the bound on the energy product is for a coercivity as large as that field.", "The anisotropy is for 0 K, and includes the dipolar energy. We haven't tested the orbital moments against measurements.", "An element's sites are numbered as they come in the structure.", "The remaining notes are on the crystal's structure and ground state.", "r²SCAN can give a metal moments that are too large, or that the real one lacks, and can choose the wrong order."], "structure": {"cell": {"a": 4.212, "c": 20.867}, "sites": [["V", "3a", 0, 0, 0], ["V", "6c", 0, 0, 0.2531], ["Ru", "6c", 0, 0, 0.1257], ["Ru", "6c", 0, 0, 0.3773], ["Ge", "3b", 0, 0, 0.5]], "relaxed_in": "r²SCAN", "starting_structure": "a guess, made by putting other elements into another crystal's structure, and relaxing or resizing it with learned potentials"}, "values": {"anisotropy_constant_MJ_per_m3": 0.18, "anisotropy_energy_meV_per_magnetic_atom": 0.12, "easy_axis": "c", "direction_is_clear_of_the_k_point_error": true, "anisotropy_field_T": 2.2, "magnetic_hardness_parameter": 2.3, "bound_on_the_energy_product_kJ_per_m3": 8, "spin_magnetisation_T": 0.21, "orbital_moments_μB": {"spins along c": {"V1": 0.008, "V2": -0.011, "Ru1": 0.008}, "spins along a": {"V1": -0.003, "V2": 0.0, "Ru1": 0.006}}}, "ground_state": {"method": "r²SCAN", "program": "dft", "energy_above_hull_meV_per_atom": 2, "magnetic_order": "ferromagnetic"}, "notes_on_the_results": {"notes": ["Spin–orbit coupling is added to the collinear state by second variation. In r²SCAN the spin moments within atomic spheres are V1 0.97, V2 0.47, Ru1 −0.09 μB. The magnetic atoms are taken to be those of V1.", "The easy axis is c. Spins at right angles to it, along a, cost 0.119 meV per magnetic atom more, so K = 0.179 MJ/m³, to within about 0.005 from the k-points and how they are summed.", "In meV per magnetic atom, the energy along a less that along c is made of +0.119 from spin–orbit coupling in second variation with smearing, +0.006 from removing the smearing and −0.006 from the dipolar fields between the atoms (without a sample's shape). Half the change in each element's spin–orbit energy is V −0.034, Ru +0.156, Ge −0.005. That splits what two elements cause together equally between them, and would add up to the first part if second order were exact.", "Orbital moments are means over a site's atoms, projected on orthogonalised (Löwdin) atomic orbitals, in second variation, and positive where parallel to the atom's spin.", "The dipolar part is summed over the spin density of the run without spin–orbit coupling. It leaves out each atom's field on itself, taking an atom to be all the points that lie nearest to it.", "In its projected form, r²SCAN sees the spin density only along the direction that is being tested, so a tilt of the spins away from that direction has no exchange field.", "The finest k-mesh has 3,136 points. The directions' energies are summed on it by tetrahedra, which have no smearing but converge more slowly with the k-mesh. The density, the spin and orbital moments and the elements' shares have a Gaussian smearing of 0.1 eV. The PAW data and the cutoff, of 495 eV, are the defaults of the DFT code."]}, "run_times": {"this_property": ["r²SCAN single point (8 atoms, 392 k-points, spin-polarised): 23 s on 4 vCPUs (Intel Xeon).", "NumPy and SciPy, dipolar sum over the spin density: 4 s on 4 vCPUs (Intel Xeon).", "r²SCAN single point with force-theorem magnetic anisotropy, continued from the converged state, 2 runs (8 atoms, 392 k-points, spin-polarised): 62 s and 3.1 min (3,136-point k-mesh for the non-self-consistent bands) on 4 vCPUs (Intel Xeon).", "Together these used 18 vCPU-minutes."]}}